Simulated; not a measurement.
{"series": "Local modes of B_Ga–v_Ga in zinc-blende GaAs, by charge", "what_changes": "the charge", "about": "These values are gathered from the members' own records, and the series may have further members that aren't given here. A pair of members is compared in the methods that have both. The methods disagree on it if two put it in opposite orders, each by more than any stated margin, and it's otherwise too close to tell if one is within that margin. Signs are counted likewise. A percentage is null where the mean size is within the margin. Agreement between methods doesn't show that they're right.", "quantities": [{"quantity": "the harmonic wavenumber of the highest local vibrational mode of the defect's light atoms and their neighbours, in cm⁻¹", "methods_and_checks": ["Plane-wave PAW DFT in VASP, by finite displacements, in cells of 64 to 224 sites. Each method relaxes the defect itself, on one fixed lattice. A mode counts as local only outside the host's phonon bands, so a defect with none may still vibrate faster than one whose mode lies in a gap between them. Another method's value is for the mode that is highest in r²SCAN, though it may not be that method's own highest. It's r²SCAN's value times their ratio, which may be from a smaller cell or fewer k-points. A small v is a vacancy. For modes of heavier atoms, r²SCAN passed a check against 45 measured lines in semiconductors, with none in an oxide. It found no mode for one. Its harmonic values of the rest were 2.0% off on average and 9% at worst, and its changes between defects in one host were 8% off, with the right sign in 269 of the 270 that were over 3%. HSE06 was about 2% off, and PBEsol and RPBE 3 to 4% too low."], "members": [{"member": "-3", "note": "In r²SCAN it lies 85% above the host's phonon bands. The light atom with the largest share is B (94%), which is nearest to As at 2.14 Å and As at 2.16 Å.", "r²SCAN": 526.0, "HSE06": 550.0, "PBEsol": 532.0, "RPBE": 536.0}, {"member": "-1", "note": "In r²SCAN it lies 75% above the host's phonon bands. The light atom with the largest share is B (94%), which is nearest to As at 2.14 Å and As at 2.18 Å.", "r²SCAN": 499.0, "HSE06": 520.0, "PBEsol": 504.0, "RPBE": 516.0}], "agreement": {"margin": 10.0, "all methods": {"on_each_member's_sign": {"agree": 2, "disagree": 0}, "on_each_pair's_order": {"agree": 1, "disagree": 0}}, "HSE06 against r²SCAN": {"on_each_member's_sign": {"agree": 2, "disagree": 0}, "on_each_pair's_order": {"agree": 1, "disagree": 0}, "mean_difference": 22.5, "mean_absolute_difference_as_percent_of_the_mean_size": 4.4, "mean_absolute_difference_in_changes_between_members_as_percent_of_their_mean_size": 11.1}, "PBEsol against r²SCAN": {"on_each_member's_sign": {"agree": 2, "disagree": 0}, "on_each_pair's_order": {"agree": 1, "disagree": 0}, "mean_difference": 5.5, "mean_absolute_difference_as_percent_of_the_mean_size": 1.1, "mean_absolute_difference_in_changes_between_members_as_percent_of_their_mean_size": 3.7}, "RPBE against r²SCAN": {"on_each_member's_sign": {"agree": 2, "disagree": 0}, "on_each_pair's_order": {"agree": 1, "disagree": 0}, "mean_difference": 13.5, "mean_absolute_difference_as_percent_of_the_mean_size": 2.6, "mean_absolute_difference_in_changes_between_members_as_percent_of_their_mean_size": 25.9}}}]}